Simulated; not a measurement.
{"series": "Pairs of Y on a site of Hf with a defect on a site of Hf in polar orthorhombic HfO2, at the charge -3", "what_changes": "the partner", "about": "These values are gathered from the members' own records, and the series may have further members that aren't given here. A pair of members is compared in the methods that have both. The methods disagree on it if two put it in opposite orders, each by more than any stated margin, and it's otherwise too close to tell if one is within that margin. Signs are counted likewise. A percentage is null where the mean size is within the margin. Agreement between methods doesn't show that they're right.", "quantities": [{"quantity": "the relaxation volume with the Fermi level tied to the valence band's edge, in Å³", "methods_and_checks": ["Plane-wave PAW DFT, from supercells' stresses, with each method on its own lattice. Against measurements, and as a share of their mean size, HSE06 missed the volumes of 12 dopants in Si, Ge, GaAs and diamond by 20% on average, the pressure shifts of 16 levels in Si, Ge, GaAs and InP by 19%, and the traceless dipoles of 6 defects in Si and diamond by 26%, with every clear sign right. Most of those levels' shifts are largely the band's own. No other host was checked, and so no oxide or nitride."], "members": [{"member": "Mg on a site of Hf", "note": "In the search this pair lay above its separated parts at every Fermi level, so it isn't bound, and would last only while they can't move.", "HSE06": 10.6, "DD-r²SCAN": 10.7, "r²SCAN": 10.7}, {"member": "Si on a site of Hf", "note": "In the search this pair lay above its separated parts at every Fermi level, so it isn't bound, and would last only while they can't move.", "HSE06": 16.2, "DD-r²SCAN": 16.5, "r²SCAN": 16.3}, {"member": "Sr on a site of Hf", "note": "In the search this pair lay above its separated parts at every Fermi level, so it isn't bound, and would last only while they can't move.", "HSE06": 23.4, "DD-r²SCAN": 23.7, "r²SCAN": 23.9}], "agreement": {"margin": 0.7, "all methods": {"on_each_member's_sign": {"agree": 3, "disagree": 0}, "on_each_pair's_order": {"agree": 3, "disagree": 0}}, "DD-r²SCAN against HSE06": {"on_each_member's_sign": {"agree": 3, "disagree": 0}, "on_each_pair's_order": {"agree": 3, "disagree": 0}, "mean_difference": 0.233, "mean_absolute_difference_as_percent_of_the_mean_size": 1.4, "mean_absolute_difference_in_changes_between_members_as_percent_of_their_mean_size": 1.6}, "r²SCAN against HSE06": {"on_each_member's_sign": {"agree": 3, "disagree": 0}, "on_each_pair's_order": {"agree": 3, "disagree": 0}, "mean_difference": 0.233, "mean_absolute_difference_as_percent_of_the_mean_size": 1.4, "mean_absolute_difference_in_changes_between_members_as_percent_of_their_mean_size": 3.1}}}]}